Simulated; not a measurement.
{"material": "F-43m TiCoSb(110) on I-42d CuGaSe₂(101)", "family": "junctions of semiconductors and insulators", "design": {"substrate": "CuGaSe2", "film": "TiCoSb", "fit": 1}, "method": "One abrupt interface between two stoichiometric slabs in vacuum, at 0 K, with the film strained to the substrate. Indices are on the axes of each space group's standard setting. Each crystal was relaxed beforehand in r²SCAN+rVV10 in VASP. The learned potential PET-MAD ranked its faces and endings, and with D3 chose the arrangement, and but for magnetic metals and some other magnets set the film's thinning and inner displacements and each slab's far face, which DFT holds as they are. r²SCAN+rVV10 in our DFT code (PAW, 480 eV, dipole correction) relaxed up to 6 Å on each side of the interface, and the same atoms of each slab alone, for up to three pairs of endings. The values are those of the pair with the highest work of separation less the cost of its two cuts, which is the potential's less what the bare slabs gain in DFT. Band edges are those of the unstrained bulk crystals in HSE06, plus any spin–orbit shift from r²SCAN in VASP, lined up by the atoms' potentials in each slab's middle, and followed to the interface along any field there.", "check_against_measurements": {"summary": "The valence offsets were compared with published measurements on 103 pairs, whatever face was measured, and the conduction offsets on 40, many of them derived from measured gaps. They were 0.91 and 0.93 eV off (root mean square). Half of the valence offsets were within 0.38 eV, but 19 missed by over 1 eV, and the worst by 3.9 eV. Sorted afterwards, those with a face that is said to be made neutral by a partly filled plane, or with a warning of a field, did no better than predicting no change, and those with a gap of over 6 eV were about 1.2 eV off. The work and the dipole are unchecked. About a fifth of the library was added after this comparison: most of its magnets, ordered alloys and semimetals, every crystal of over 24 atoms, and those with Pr, Nd or a noble gas.", "properties": {"valence offset": {"bar": "missed, with a mean error in a change of 0.92 eV, against a bar of 0.35 and 1.76 for predicting no change", "least_change_taken_as_resolved": "0.95 eV"}, "conduction offset": {"bar": "missed, with a mean error in a change of 0.70 eV, against a bar of 0.35 and 1.42 for predicting no change", "least_change_taken_as_resolved": "0.95 eV"}}}, "known_limit": "Our DFT code often warns that a k-mesh, which is shifted off Γ, lacks the crystal's symmetry. For 107 bulk crystals with that warning, the HSE06 gaps were within 0.1 eV of VASP's. Its effect on the slabs is untested.", "warnings": ["Nothing tests how far the two crystals would react in time, or whether this interface could be grown. Other faces, endings or oxygen contents can give very different values."], "caution": "Some of these results are doubtful; see the notes after them.", "substrate": {"formula": "CuGaSe2", "space_group": "I-42d", "lattice_lengths_A": [5.594, 5.594, 11.04], "face": "(101)", "cells_in_the_ending": 1, "outer_planes_before_relaxing": "Se, Ga at 0.6 Å, Se at 1.3 Å, Ga at 1.9 Å", "on_the_relaxed_bare_face": "each element's outermost atom lies at a depth of 0.0 Å for Se, 1.2 Å for Ga and 3.0 Å for Cu", "hse06_gap_eV": 1.36, "r2scan_rvv10_gap_without_spin_orbit_coupling_eV": 0.59, "spin_orbit_coupling_included": true, "bare_ionisation_energy_eV": 5.65, "bare_electron_affinity_eV": 4.28}, "film": {"formula": "TiCoSb", "space_group": "F-43m", "lattice_lengths_A": [5.84, 5.84, 5.84], "face": "(110)", "cells_in_the_ending": 1, "outer_planes_before_relaxing": "TiCoSb, TiCoSb at 2.1 Å", "on_the_relaxed_bare_face": "each element's outermost atom lies at a depth of 0.0 Å for Sb, 0.4 Å for Co and 0.4 Å for Ti", "note": "The lattice lengths are the unstrained crystal's, and the bare levels the strained film's.", "hse06_gap_eV": 1.4, "r2scan_rvv10_gap_without_spin_orbit_coupling_eV": 1.21, "spin_orbit_coupling_included": true, "bare_ionisation_energy_eV": 4.87, "bare_electron_affinity_eV": 3.47}, "fit": "3 cells of TiCoSb(110) on 2 of CuGaSe₂(101), with [001] along [010], in 69.2 Å² and 179 atoms; the film is strained by −0.1% and −4.2% in the plane and +1.4% along its normal", "values": {"valence_offset_eV": 0.26, "conduction_offset_eV": 0.3, "work_of_separation_J_per_m2": 1.35, "shortest_distance_across_A": 2.28, "interface_dipole_eV": -0.52, "alignment": "staggered (type II), with the lower conduction edge in CuGaSe₂ and the higher valence edge in TiCoSb"}, "standard_errors": {"work_of_separation_J_per_m2": 0.01, "valence_offset_eV": 0.03, "conduction_offset_eV": 0.03, "interface_dipole_eV": 0.08, "shortest_distance_across_A": 0.03}, "definitions": {"valence_offset_eV": "The film's valence edge less the substrate's.", "conduction_offset_eV": "The film's conduction edge less the substrate's.", "work_of_separation_J_per_m2": "The energy to part the interface into two relaxed slabs, with the film still strained.", "shortest_distance_across_A": "The shortest distance between an atom of the substrate and one of the film.", "interface_dipole_eV": "How far joining raises the film's levels against the substrate's, from where a common vacuum level puts them.", "standard_errors": "Rough allowances for tied endings, a field in a slab, charge in r²SCAN's bands or a semimetal's gap on the k-mesh. They aren't statistical, and leave out the method's own error."}, "search": ["the learned potential PET-MAD, with D3's dispersion, relaxed 32 placings of 2 pairs of endings, and has a work of separation of 1.52 J/m² for this one", "CuGaSe₂ ends, before relaxing and in one cell of its face, in Se, Ga at 0.6 Å, Se at 1.3 Å, Ga at 1.9 Å", "TiCoSb ends, before relaxing and in one cell of its face, in TiCoSb, TiCoSb at 2.1 Å"], "other_endings": ["in the same DFT with CuGaSe₂ ending in Cu, Se at 0.6 Å, Cu at 1.2 Å, Se at 1.9 Å, which ranks 0.03 J/m² behind: valence offset +0.31 eV, conduction offset +0.35 eV, dipole −0.36 eV and work of separation 1.33 J/m², with a bare ionisation energy of 5.54 eV for CuGaSe₂ and Co–Se nearest across (its joined cell's furthest atom, of Cu, moved 1.77 Å; less sure, for states deep in a bare slab's gap and a rearranged joined cell)", "another pair of endings ties with the first, in this ranking or in the potential's alone, so its values could have come first"], "bonding": "shortest distance across 2.28 Å (Co–Ga, the film's atom first); contacts within 1.17 times their covalent radii and 0.7 Å of both atoms' shortest: Co–Ga 1.4 per nm² at 2.28 Å, Co–Se 2.9 per nm² at 2.34–2.53 Å, Ti–Se 5.8 per nm² at 2.53–3.00 Å, Sb–Se 1.4 per nm² at 2.61 Å, Ti–Ga 1.4 per nm² at 2.68 Å, Sb–Ga 1.4 per nm² at 2.75 Å", "structure": {"cell_A": [[5.594, 0.0, 0.0], [0.0, 12.377, 0.0], [0.0, 0.0, 60.48]], "symbols": "Cu Se Cu Se Ga Se Ga Se Cu Se Cu Se Ga Se Ga Se Cu Se Cu Se Ga Se Ga Se Cu Se Cu Se Ga Se Ga Se Cu Se Cu Se Ga Se Ga Se Cu Se Cu Se Ga Se Ga Se Cu Se Cu Se Ga Se Ga Se Cu Se Cu Se Ga Se Ga Se Cu Se Cu Se Ga Se Ga Se Cu Se Cu Se Ga Se Ga Se Ti Co Sb Ti Co Sb Ti Co Sb Ti Co Sb Ti Co Sb Ti Co Sb Ti Co Sb Ti Co Sb Ti Co Sb Ti Co Sb Ti Co Sb Ti Co Sb Ti Co Sb Ti Co Sb Ti Co Sb Ti Co Sb Ti Co Sb Ti Co Sb Ti Co Sb Ti Co Sb Ti Co Sb Ti Co Sb Ti Co Sb Ti Co Sb Ti Co Sb Ti Co Sb Ti Co Sb Ti Co Sb Ti Co Sb Ti Co Sb Ti Co Sb Ti Co Sb Ti Co Sb", "substrate_atoms": 80, "positions_from_the_learned_potential_A": [[2.72, 6.57, 7.54], [3.81, 1.67, 6.85], [5.27, 2.95, 8.14], [4.3, 5.23, 8.43], [2.88, 1.01, 8.94], [1.42, 2.84, 9.69], [2.8, 4.75, 10.28], [4.19, 0.42, 10.92], [5.59, 2.27, 11.53], [4.22, 4.13, 12.15], [5.59, 5.99, 12.77], [1.4, 1.65, 13.38], [2.8, 3.53, 14.02], [1.38, 5.39, 14.65], [5.59, 1.06, 15.27], [4.2, 2.94, 15.91], [5.59, 4.79, 16.52], [1.42, 0.47, 17.14], [2.8, 2.33, 17.76], [1.4, 4.18, 18.37], [2.8, 6.06, 19.01], [4.17, 1.73, 19.64], [5.59, 3.59, 20.26], [4.2, 5.47, 20.9], [2.8, 1.13, 21.51], [1.42, 2.99, 22.13], [2.8, 4.86, 22.75], [4.2, 0.52, 23.36], [5.59, 2.4, 24.0], [4.17, 4.26, 24.63], [5.59, 6.12, 25.25], [1.36, 1.74, 25.97], [2.8, 3.58, 26.46], [1.5, 5.51, 27.04], [0.14, 1.06, 28.0], [4.31, 2.99, 28.26], [0.03, 4.95, 28.85], [1.35, 0.63, 30.11], [3.17, 2.53, 30.28], [1.69, 4.54, 30.66], [5.51, 0.38, 7.54], [1.02, 7.86, 6.85], [2.48, 9.14, 8.14], [1.5, 11.41, 8.43], [0.08, 7.2, 8.94], [4.22, 9.03, 9.69], [0.0, 10.94, 10.28], [1.4, 6.61, 10.92], [2.79, 8.45, 11.53], [1.42, 10.31, 12.15], [2.8, 12.18, 12.77], [4.2, 7.84, 13.38], [5.59, 9.72, 14.02], [4.17, 11.58, 14.65], [2.8, 7.25, 15.27], [1.4, 9.13, 15.91], [2.8, 10.98, 16.52], [4.22, 6.65, 17.14], [5.59, 8.52, 17.76], [4.2, 10.37, 18.37], [5.59, 12.24, 19.01], [1.38, 7.92, 19.64], [2.8, 9.78, 20.26], [1.4, 11.65, 20.9], [5.59, 7.32, 21.51], [4.22, 9.18, 22.13], [5.59, 11.05, 22.75], [1.4, 6.71, 23.36], [2.8, 8.58, 24.0], [1.38, 10.45, 24.63], [2.8, 12.31, 25.25], [4.18, 7.99, 25.86], [5.45, 9.91, 26.4], [4.16, 11.78, 27.2], [2.75, 7.47, 27.72], [1.26, 9.28, 28.24], [2.51, 11.24, 28.88], [4.31, 6.8, 29.41], [0.54, 8.24, 30.36], [3.59, 9.9, 30.54], [1.9, 2.18, 53.28], [0.5, 4.24, 53.28], [4.66, 2.18, 53.63], [4.78, 4.24, 51.43], [3.35, 2.18, 51.35], [1.98, 4.24, 51.3], [1.98, 2.18, 49.25], [0.59, 4.24, 49.24], [4.77, 2.18, 49.29], [4.78, 4.24, 47.19], [3.4, 2.18, 47.19], [1.98, 4.24, 47.19], [1.99, 2.18, 45.1], [0.6, 4.24, 45.1], [4.78, 2.18, 45.09], [4.78, 4.24, 43.0], [3.4, 2.18, 43.0], [1.98, 4.24, 43.0], [1.99, 2.18, 40.91], [0.6, 4.24, 40.91], [4.78, 2.18, 40.91], [4.78, 4.24, 38.82], [3.4, 2.18, 38.82], [1.98, 4.24, 38.82], [1.99, 2.16, 36.73], [0.59, 4.23, 36.76], [4.78, 2.18, 36.73], [4.79, 4.25, 34.68], [3.39, 2.16, 34.63], [1.99, 4.24, 34.7], [1.95, 2.22, 32.59], [0.59, 4.24, 32.68], [4.75, 2.2, 32.53], [1.9, 6.31, 53.28], [0.5, 8.37, 53.28], [4.66, 6.3, 53.63], [4.78, 8.37, 51.43], [3.35, 6.3, 51.35], [1.98, 8.37, 51.3], [1.98, 6.3, 49.25], [0.59, 8.37, 49.24], [4.77, 6.3, 49.29], [4.78, 8.37, 47.19], [3.4, 6.3, 47.19], [1.98, 8.37, 47.19], [1.99, 6.3, 45.1], [0.6, 8.37, 45.1], [4.78, 6.3, 45.09], [4.78, 8.37, 43.0], [3.4, 6.3, 43.0], [1.98, 8.37, 43.0], [1.99, 6.3, 40.91], [0.6, 8.37, 40.91], [4.78, 6.3, 40.91], [4.78, 8.37, 38.82], [3.4, 6.3, 38.82], [1.98, 8.37, 38.82], [2.0, 6.3, 36.77], [0.59, 8.38, 36.76], [4.8, 6.3, 36.76], [4.8, 8.33, 34.69], [3.37, 6.3, 34.74], [2.01, 8.36, 34.7], [1.97, 6.32, 32.62], [0.69, 8.34, 32.62], [4.72, 6.31, 32.61], [1.9, 10.43, 53.28], [0.5, 0.12, 53.28], [4.66, 10.43, 53.63], [4.78, 0.12, 51.43], [3.35, 10.43, 51.35], [1.98, 0.12, 51.3], [1.98, 10.43, 49.25], [0.59, 0.11, 49.24], [4.77, 10.43, 49.29], [4.78, 0.12, 47.19], [3.4, 10.43, 47.19], [1.98, 0.11, 47.19], [1.99, 10.43, 45.1], [0.6, 0.11, 45.1], [4.78, 10.43, 45.09], [4.78, 0.12, 43.0], [3.4, 10.43, 43.0], [1.98, 0.11, 43.0], [1.99, 10.43, 40.91], [0.6, 0.11, 40.91], [4.78, 10.43, 40.91], [4.78, 0.12, 38.82], [3.4, 10.43, 38.82], [1.98, 0.11, 38.82], [1.99, 10.44, 36.74], [0.61, 0.11, 36.7], [4.78, 10.44, 36.72], [4.8, 0.17, 34.64], [3.42, 10.43, 34.6], [1.99, 0.1, 34.59], [2.1, 10.29, 32.53], [0.74, 0.17, 32.42], [4.99, 10.47, 32.69]], "relaxed_positions_A": [[2.72, 6.57, 7.54], [3.81, 1.67, 6.85], [5.27, 2.95, 8.14], [4.3, 5.23, 8.43], [2.88, 1.01, 8.94], [1.42, 2.84, 9.69], [2.8, 4.75, 10.28], [4.19, 0.42, 10.92], [5.59, 2.27, 11.53], [4.22, 4.13, 12.15], [5.59, 5.99, 12.77], [1.4, 1.65, 13.38], [2.8, 3.53, 14.02], [1.38, 5.39, 14.65], [5.59, 1.06, 15.27], [4.2, 2.94, 15.91], [5.59, 4.79, 16.52], [1.42, 0.47, 17.14], [2.8, 2.33, 17.76], [1.4, 4.18, 18.37], [2.8, 6.06, 19.01], [4.17, 1.73, 19.64], [5.59, 3.59, 20.26], [4.2, 5.47, 20.9], [2.8, 1.13, 21.51], [1.42, 2.99, 22.13], [2.8, 4.86, 22.75], [4.2, 0.52, 23.36], [5.59, 2.4, 24.0], [4.17, 4.26, 24.63], [5.59, 6.12, 25.25], [1.37, 1.75, 25.96], [2.81, 3.59, 26.46], [1.52, 5.5, 27.03], [0.14, 1.08, 27.98], [4.31, 2.98, 28.25], [0.06, 4.92, 28.87], [1.35, 0.64, 30.11], [3.18, 2.51, 30.26], [1.69, 4.5, 30.7], [5.51, 0.38, 7.54], [1.02, 7.86, 6.85], [2.48, 9.14, 8.14], [1.5, 11.41, 8.43], [0.08, 7.2, 8.94], [4.22, 9.03, 9.69], [0.0, 10.94, 10.28], [1.4, 6.61, 10.92], [2.79, 8.45, 11.53], [1.42, 10.31, 12.15], [2.8, 12.18, 12.77], [4.2, 7.84, 13.38], [5.59, 9.72, 14.02], [4.17, 11.58, 14.65], [2.8, 7.25, 15.27], [1.4, 9.13, 15.91], [2.8, 10.98, 16.52], [4.22, 6.65, 17.14], [5.59, 8.52, 17.76], [4.2, 10.37, 18.37], [5.59, 12.24, 19.01], [1.38, 7.92, 19.64], [2.8, 9.78, 20.26], [1.4, 11.65, 20.9], [5.59, 7.32, 21.51], [4.22, 9.18, 22.13], [5.59, 11.05, 22.75], [1.4, 6.71, 23.36], [2.8, 8.58, 24.0], [1.38, 10.45, 24.63], [2.8, 12.31, 25.25], [4.17, 7.99, 25.86], [5.46, 9.89, 26.42], [4.18, 11.77, 27.19], [2.73, 7.48, 27.72], [1.25, 9.29, 28.26], [2.55, 11.24, 28.91], [4.35, 6.8, 29.34], [0.55, 8.21, 30.39], [3.56, 9.83, 30.56], [1.86, 2.19, 53.34], [0.47, 4.25, 53.34], [4.62, 2.19, 53.68], [4.75, 4.25, 51.48], [3.32, 2.19, 51.4], [1.95, 4.25, 51.36], [1.95, 2.19, 49.31], [0.56, 4.25, 49.3], [4.74, 2.19, 49.34], [4.75, 4.25, 47.24], [3.36, 2.19, 47.24], [1.95, 4.25, 47.24], [1.96, 2.19, 45.15], [0.57, 4.25, 45.15], [4.75, 2.19, 45.15], [4.75, 4.25, 43.06], [3.36, 2.19, 43.06], [1.95, 4.25, 43.06], [1.96, 2.19, 40.97], [0.57, 4.25, 40.97], [4.75, 2.19, 40.96], [4.75, 4.25, 38.87], [3.36, 2.19, 38.87], [1.95, 4.25, 38.87], [1.95, 2.17, 36.77], [0.56, 4.23, 36.8], [4.73, 2.18, 36.76], [4.74, 4.26, 34.69], [3.33, 2.18, 34.64], [1.95, 4.25, 34.73], [1.88, 2.24, 32.58], [0.53, 4.23, 32.72], [4.7, 2.2, 32.53], [1.86, 6.32, 53.34], [0.47, 8.38, 53.34], [4.62, 6.31, 53.68], [4.75, 8.38, 51.48], [3.32, 6.31, 51.4], [1.95, 8.38, 51.36], [1.95, 6.31, 49.31], [0.56, 8.37, 49.3], [4.74, 6.31, 49.34], [4.75, 8.37, 47.24], [3.36, 6.31, 47.24], [1.95, 8.37, 47.24], [1.96, 6.31, 45.15], [0.57, 8.37, 45.15], [4.75, 6.31, 45.15], [4.75, 8.37, 43.06], [3.36, 6.31, 43.06], [1.95, 8.37, 43.06], [1.96, 6.31, 40.97], [0.57, 8.37, 40.97], [4.75, 6.31, 40.96], [4.75, 8.37, 38.87], [3.36, 6.31, 38.87], [1.95, 8.37, 38.87], [1.96, 6.31, 36.81], [0.57, 8.39, 36.79], [4.76, 6.31, 36.8], [4.79, 8.33, 34.69], [3.33, 6.31, 34.78], [2.0, 8.37, 34.74], [1.92, 6.31, 32.68], [0.67, 8.36, 32.66], [4.64, 6.31, 32.6], [1.86, 10.44, 53.34], [0.47, 0.12, 53.34], [4.62, 10.44, 53.68], [4.75, 0.12, 51.48], [3.32, 10.44, 51.4], [1.95, 0.12, 51.36], [1.95, 10.44, 49.31], [0.56, 0.12, 49.3], [4.74, 10.44, 49.34], [4.75, 0.12, 47.24], [3.36, 10.44, 47.24], [1.95, 0.12, 47.24], [1.96, 10.44, 45.15], [0.57, 0.12, 45.15], [4.75, 10.44, 45.15], [4.75, 0.12, 43.06], [3.36, 10.44, 43.06], [1.95, 0.12, 43.06], [1.96, 10.44, 40.97], [0.57, 0.12, 40.97], [4.75, 10.44, 40.96], [4.75, 0.12, 38.87], [3.36, 10.44, 38.87], [1.95, 0.12, 38.87], [1.96, 10.45, 36.77], [0.58, 0.13, 36.74], [4.75, 10.45, 36.76], [4.77, 0.18, 34.63], [3.39, 10.44, 34.61], [1.97, 0.1, 34.61], [2.03, 10.3, 32.52], [0.66, 0.18, 32.5], [4.93, 10.48, 32.69]], "largest_force_eV_per_A": 0.026}, "notes_on_the_results": {"warnings": ["Alone, the slab of TiCoSb has states deep in its gap, as a face that isn't fully reconstructed does. Its bare levels, the dipole and the work may therefore be far from a real surface's, and so may the line-up where the crystals hardly bond."]}, "run_times": ["structure search with the learned potential PET-MAD and D3 (179 atoms): 279 s on 16 vCPUs (Intel Xeon).", "r²SCAN+rVV10 potentials and edges of a bulk crystal in our DFT code, 2 runs (3 to 8 atoms): 7 to 10 s each on 16 vCPUs (AMD EPYC, Intel Xeon).", "HSE06 band edges of a bulk crystal in our DFT code, 2 runs (3 to 8 atoms): 9 to 14 s each on 16 vCPUs (AMD EPYC).", "r²SCAN+rVV10 relaxation of a slab in our DFT code, 5 runs (80 to 179 atoms): 89 to 1,319 s each on 16 vCPUs (AMD EPYC, Intel Xeon).", "r²SCAN+rVV10 single point of a slab in our DFT code, 5 runs (80 to 179 atoms): 82 to 531 s each on 16 vCPUs (AMD EPYC, Intel Xeon)."]}